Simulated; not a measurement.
{"series": "Core-level shifts of Zn in zinc-blende GaAs", "what_changes": "its site, its partner and the charge", "about": "These values are gathered from the members' own records, and the series may have further members that aren't given here. A pair of members is compared in the methods that have both. The methods disagree on it if two put it in opposite orders, each by more than any stated margin, and it's otherwise too close to tell if one is within that margin. Signs are counted likewise. A percentage is null where the mean size is within the margin. Agreement between methods doesn't show that they're right.", "quantities": [{"quantity": "its Zn 2p shift, against the line of Zn_Ga(-1) in the same crystal, in eV", "methods_and_checks": ["Each is a ΔSCF shift in VASP, with a whole core hole, on r²SCAN's structure in a cell of 216 sites, and is positive for a higher binding energy. A small v is a vacancy. This method missed its lab check: r²SCAN's shifts of hosts' atoms were a mean 56% off those measured for the same bonds at surfaces, at interfaces and in films, mostly too large at charged defects and too small at neutral ones, and its shifts of guests were 89% off. That of Si–H in silicon had the wrong sign, and no metal's line was checked. With one k-point, atoms that should be alike beside a deep defect in silicon can differ in their places and shifts, and the most shifted of them is the one given. This host's narrow gap probably gives it the same error."], "members": [{"member": "As_Ga–Zn_Ga(+1)", "note": "The Zn has 4 As at 2.42 to 2.48 Å.", "r²SCAN": 0.55, "HSE06": 0.56, "PBEsol": 0.52}, {"member": "As_Ga–Zn_Ga(-1)", "note": "The Zn has 4 As at 2.43 to 2.46 Å.", "r²SCAN": 0.08, "HSE06": 0.09, "PBEsol": 0.08}, {"member": "B_Ga–Zn_Ga(-1)", "note": "The Zn has 4 As at 2.44 to 2.47 Å.", "r²SCAN": 0.03, "HSE06": 0.03, "PBEsol": 0.02}, {"member": "Ga_As–Zn_Ga(-1)", "note": "The Zn has 3 As at 2.39 Å and 1 Ga at 3.07 Å.", "r²SCAN": 0.6, "HSE06": 0.65, "PBEsol": 0.47}, {"member": "N_As–Zn_Ga(-1)", "note": "The Zn has 1 N at 2.12 Å and 3 As at 2.51 Å.", "r²SCAN": 0.2, "HSE06": 0.21, "PBEsol": 0.14}, {"member": "O_As–Zn_Ga(0)", "note": "The Zn has 3 As at 2.38 Å.", "r²SCAN": 0.79, "HSE06": 0.83, "PBEsol": 0.7}, {"member": "S_As–Zn_Ga(0)", "note": "The Zn has 3 As at 2.43 Å and 1 S at 2.50 Å.", "r²SCAN": 0.55, "HSE06": 0.56, "PBEsol": 0.48}, {"member": "Se_As–Zn_Ga(0)", "note": "The Zn has 3 As at 2.42 Å and 1 Se at 2.58 Å.", "r²SCAN": 0.5, "HSE06": 0.52, "PBEsol": 0.45}, {"member": "Si_Ga–Zn_Ga(0)", "note": "The Zn has 4 As at 2.43 to 2.48 Å.", "r²SCAN": 0.29, "HSE06": 0.3, "PBEsol": 0.27}, {"member": "Sn_Ga–Zn_Ga(0)", "note": "The Zn has 4 As at 2.43 to 2.45 Å.", "r²SCAN": 0.28, "HSE06": 0.29, "PBEsol": 0.27}, {"member": "Te_As–Zn_Ga(0)", "note": "The Zn has 3 As at 2.41 Å and 1 Te at 2.68 Å.", "r²SCAN": 0.47, "HSE06": 0.48, "PBEsol": 0.43}, {"member": "Zn_Ga–H_i(0)", "note": "The Zn has 1 H at 1.87 Å and 3 As at 2.38 to 2.39 Å.", "r²SCAN": 0.77, "HSE06": 0.78, "PBEsol": 0.7}, {"member": "Zn_Ga–Li_i(0)", "note": "The Zn has 4 As at 2.43 to 2.50 Å and 1 Li at 2.79 Å.", "r²SCAN": 0.36, "HSE06": 0.37, "PBEsol": 0.33}, {"member": "Zn_Ga–v_As(+2)", "note": "The Zn has 3 As at 2.38 Å.", "r²SCAN": 1.21, "HSE06": 1.26, "PBEsol": 1.11}, {"member": "Zn_Ga–v_As(0)", "note": "The Zn has 3 As at 2.38 Å.", "r²SCAN": 0.78, "HSE06": 0.81, "PBEsol": 0.68}], "agreement": {"margin": 0.1, "all methods": {"on_each_member's_sign": {"agree": 13, "disagree": 0, "too_close_to_tell": 2}, "on_each_pair's_order": {"agree": 84, "disagree": 0, "too_close_to_tell": 21}}, "HSE06 against r²SCAN": {"on_each_member's_sign": {"agree": 13, "disagree": 0, "too_close_to_tell": 2}, "on_each_pair's_order": {"agree": 87, "disagree": 0, "too_close_to_tell": 18}, "mean_difference": 0.0187, "mean_absolute_difference_as_percent_of_the_mean_size": 3.8, "mean_absolute_difference_in_changes_between_members_as_percent_of_their_mean_size": 4.5}, "PBEsol against r²SCAN": {"on_each_member's_sign": {"agree": 13, "disagree": 0, "too_close_to_tell": 2}, "on_each_pair's_order": {"agree": 84, "disagree": 0, "too_close_to_tell": 21}, "mean_difference": -0.054, "mean_absolute_difference_as_percent_of_the_mean_size": 10.9, "mean_absolute_difference_in_changes_between_members_as_percent_of_their_mean_size": 12.8}}}]}